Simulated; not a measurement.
{"series": "Adsorption of SF6 on the bare nonpolar faces of hexagonal semiconductors", "what_changes": "the compound", "about": "These values are gathered from the members' own records, and the series may have further members that aren't given here. A pair of members is compared in the methods that have both. The methods disagree on it if two put it in opposite orders, each by more than any stated margin, and it's otherwise too close to tell if one is within that margin. Signs are counted likewise. A percentage is null where the mean size is within the margin. Agreement between methods doesn't show that they're right.", "quantities": [{"quantity": "adsorption energy, in eV", "methods_and_checks": ["Plane-wave PAW DFT, with one adsorbate in a periodic slab's cell. A learned potential proposed the poses, r²SCAN+rVV10 relaxed the best, and the other functionals took its lowest structure, which they relaxed again on metals and left as it was elsewhere, so another form may be lower in them. Each value is for the lowest structure found in which the adsorbate stays whole, counted from the clean slab and the free adsorbate, and is negative for binding. A member that reacted in every start, or in effect in its lowest structure, is missing. Reactions weren't searched for and no barrier was calculated, so a member with no remark on a lower product may be only metastable too. Members can also differ in their cell, as each one's coverage shows, and unlike surfaces in their slab's thickness and in how fully they're ended."], "members": [{"member": "bare AlN(10-10)", "note": "1.1 per nm²; F bonded to the surface's Al at 2.13 Å; the search also met a lower product of a reaction, at -5.55 eV in r²SCAN+rVV10; its class is unchecked against measurements", "r²SCAN+rVV10": -0.42, "rev-vdW-DF2": -0.29, "RPBE-D3": -0.26, "HSE06-D3": -0.38, "ωB97M-V": -0.41}, {"member": "bare GaN(10-10)", "note": "1.0 per nm²; no bond to the surface; the search also met a lower product of a reaction, at -2.50 eV in r²SCAN+rVV10; its class is unchecked against measurements", "r²SCAN+rVV10": -0.35, "rev-vdW-DF2": -0.22, "RPBE-D3": -0.22, "HSE06-D3": -0.31, "ωB97M-V": -0.35}, {"member": "bare wurtzite ZnO(10-10)", "note": "0.7 per nm²; F partly bonded to the surface's Zn at 2.46 Å; its class is unchecked against measurements", "r²SCAN+rVV10": -0.39, "rev-vdW-DF2": -0.22, "RPBE-D3": -0.22, "HSE06-D3": -0.3, "ωB97M-V": -0.34}], "agreement": {"margin": 0.05, "all methods": {"on_each_member's_sign": {"agree": 3, "disagree": 0}, "on_each_pair's_order": {"agree": 0, "disagree": 0, "too_close_to_tell": 3}}, "rev-vdW-DF2 against r²SCAN+rVV10": {"on_each_member's_sign": {"agree": 3, "disagree": 0}, "on_each_pair's_order": {"agree": 1, "disagree": 0, "too_close_to_tell": 2}, "mean_difference": 0.143, "mean_absolute_difference_as_percent_of_the_mean_size": 37.1, "mean_absolute_difference_in_changes_between_members_as_percent_of_their_mean_size": null}, "RPBE-D3 against r²SCAN+rVV10": {"on_each_member's_sign": {"agree": 3, "disagree": 0}, "on_each_pair's_order": {"agree": 0, "disagree": 0, "too_close_to_tell": 3}, "mean_difference": 0.153, "mean_absolute_difference_as_percent_of_the_mean_size": 39.7, "mean_absolute_difference_in_changes_between_members_as_percent_of_their_mean_size": null}, "HSE06-D3 against r²SCAN+rVV10": {"on_each_member's_sign": {"agree": 3, "disagree": 0}, "on_each_pair's_order": {"agree": 1, "disagree": 0, "too_close_to_tell": 2}, "mean_difference": 0.0567, "mean_absolute_difference_as_percent_of_the_mean_size": 14.7, "mean_absolute_difference_in_changes_between_members_as_percent_of_their_mean_size": null}, "ωB97M-V against r²SCAN+rVV10": {"on_each_member's_sign": {"agree": 3, "disagree": 0}, "on_each_pair's_order": {"agree": 1, "disagree": 0, "too_close_to_tell": 2}, "mean_difference": 0.02, "mean_absolute_difference_as_percent_of_the_mean_size": 5.2, "mean_absolute_difference_in_changes_between_members_as_percent_of_their_mean_size": null}}}]}